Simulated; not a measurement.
{"reaction": "Si(CH3)3(NHSi(CH3)3) + Si(OH)(OSiH3)3 → Si(OH)(CH3)3 + Si(CH3)3(NHSi(OSiH3)3)", "site": "Si(OH)(OSiH3)3 stands for a lone silanol. The surface is silica.", "what": "Exchange. It breaks Si–N and Si–O, and makes Si–O and Si–N.", "about": "In area-selective deposition, unwanted growth often starts at a few sites or flaws of the surface that should stay bare. This is one first reaction at such a site, of a precursor, a fragment of one, an inhibitor, a co-reactant or a by-product. The second reactant is a small molecule that stands for one site of a surface, and its other groups only cap the bonds that would go on into the solid. It's free in the gas, so it lacks the solid's stiffness, crowding and neighbouring sites, and a cap that bends round and binds can set a value or a trend. Each molecule is taken as a monomer, though some dimerise, as many of Al's do. The entropies and rates are those of two free molecules, so they don't give a chance of sticking to a surface. The reaction was listed by rule, so the same pair may react faster in another way, and its molecules may never have been made. A complex may be held by a cap, and needn't be the lowest. Formulas show which atoms were joined at the start, and no multiple bonds.", "method": {"program": "PySCF 2.15.1, in Gaussian basis sets with density fitting. Elements beyond Kr have scalar-relativistic core potentials, and lighter ones no relativity.", "search": "The learned potential OrbMol-v2 searched each molecule's shapes, conformers and spins. It sought the path from random guesses with the bonds half made, and by drawing the free molecules together, and followed each saddle down on both sides. Isomers of one complex are taken to interconvert freely.", "structures": "The lowest few forms of each molecule and the lowest path's saddles were relaxed in ωB97X-D3(BJ), in def2-TZVP with def2-SVP on C and H. So were that path's intermediates, and the reactants' complex and the deepest one where the potential binds them by over 34 kJ/mol, in one whole spin. That functional also gave the harmonic vibrations (by finite differences), the dipoles, the Mayer bond orders and the Hirshfeld charges, whose free atoms are spherical, spin-restricted Hartree–Fock ones.", "energies": "Single points on those structures in def2-TZVPD, with no counterpoise correction. ωB97M-V is the main method, and each molecule has the spin that is lowest in it. Open shells are unrestricted, and so is a singlet saddle, pair's complex or molecule with a partly filled d shell, where ωB97X-D3(BJ) finds that lower. Those states were tested for stability only in that functional, from which the others start. The d⁰ molecules of Cr, Ru and Os were tested too, unless a doubt says otherwise, but are taken as open shells only where all four functionals prefer that by 8 kJ/mol or more, since exact exchange favours it. Other singlet molecules are restricted and untested. r²SCAN has no exact exchange, and usually puts barriers too low. Spin–orbit coupling is left out, but for the levels of free O, OH and halogen atoms, which are from separate first-order PBE0 runs in our DFT code.", "thermal_terms": "Ideal gases at 1 bar, of rigid rotors with unscaled harmonic vibrations, each in one conformer. The entropy of modes under about 100 cm⁻¹ is damped by Grimme's formula. All the methods share these terms.", "rates": "Transition-state theory from the free reactants over each saddle, with Eckart's tunnelling. That is in series with their meeting, as hard spheres 5 Å across, and with the products' parting, by detailed balance with such a meeting (or for a single product, with its falling apart at kT/h). They're forward rates, in the limit of high pressure, with any complex in a steady state. An error of 10 kJ/mol changes one eightfold at 300 °C. The shared entropies' error can be tenfold too, and isn't in the spread."}, "known_errors": ["Against measurements on small molecules, ωB97M-V missed three of our five marks. Its reaction enthalpies are off by 7 kJ/mol on average (8%) in 27 cases with no transition metal, which passed, and by 20 (24%) in 14 with one, which missed. Its 16 rates of abstraction are off threefold on average, which passed. Its 12 other rates are off twentyfold, and their changes between like cases by 106%, which missed. The worst are its only two of transition metals: Ti(NMe2)4 with NH3 is ten million times too slow, for no known reason, and Fe(CO)4 with H2, which changes spin, 20,000 times too fast. Its 20 activation energies are off by 7 kJ/mol (42%), which missed. In that order CCSD(T), which lacks that Ti case, is off by 6%, 16%, elevenfold, eightfold and 21%. Four more cases have no calculated rate. Nearly all the rates are of silanes and germanes, and none is of Mo, W, Ru, Rh or Ir, nor of an exchange between centres, a silylation, an addition to an oxo or a transfer of O.", "In 47 random cases with a rate, most of them small, a separate search from other random starts gave one over ten times higher in 1 (2%), by 300,000 times, and over ten times lower in 2.", "DFT refines only the potential's lowest saddle for a stage, unless that fails. ", "No site's model was checked against a measurement on a surface. So a small difference between two sites may be chance."], "molecules": {"Si(CH3)3(NHSi(CH3)3)": {"spin": "singlet", "reacting_bonds": ["Si–N 1.73 Å, order 1.08"], "charges_e": ["Si +0.42"], "dipole_D": 0.46, "symmetry_number": 2}, "Si(OH)(OSiH3)3": {"spin": "singlet", "reacting_bonds": ["Si–O 1.63 Å, order 1.34"], "charges_e": ["Si +0.61"], "dipole_D": 0.85, "symmetry_number": 1}, "Si(OH)(CH3)3": {"spin": "singlet", "reacting_bonds": ["Si–O 1.66 Å, order 1.19"], "charges_e": ["Si +0.44"], "dipole_D": 1.38, "symmetry_number": 1}, "Si(CH3)3(NHSi(OSiH3)3)": {"spin": "singlet", "reacting_bonds": ["Si–N 1.69 Å, order 1.25"], "charges_e": ["Si +0.58"], "dipole_D": 1.21, "symmetry_number": 1}}, "reaction_enthalpy_at_298_K_kJ_mol": {"ωB97M-V": -10.0, "PW6B95-D3(BJ)": -10.9, "PBE0-D3(BJ)": -11.2, "r²SCAN-D4": -9.8, "range": "1.4 kJ/mol, 13% of their mean size", "signs": "agree"}, "of_which_zero_point_kJ_mol": 0.2, "reaction_entropy_at_298_K_J_mol_K": -14.0, "ωB97M-V_reaction_free_energy_at_1_bar_kJ_mol": {"100 °C": -4.8, "200 °C": -3.6, "300 °C": -2.3, "400 °C": -1.1}, "paths": [{"whole_spin": "singlet", "tries": 224, "path": "The lowest found. A lower one may exist.", "stages": [{"saddle_between": "the reactants' complex and the products' complex, by descents on the potential, whose saddle is like this one", "imaginary_mode_cm-1": "81i", "enthalpy_over_the_free_reactants_at_298_K_kJ_mol": {"ωB97M-V": 84.5, "PW6B95-D3(BJ)": 78.3, "PBE0-D3(BJ)": 83.0, "r²SCAN-D4": 90.4, "range": "12.1 kJ/mol, 14% of their mean size", "signs": "agree"}, "of_which_zero_point_kJ_mol": 17.8, "entropy_at_298_K_J_mol_K": -279.5, "parting": ["Si–N 2.05 Å, order 0.59", "Si–O 1.91 Å, order 0.66"], "forming": ["Si–O 1.89 Å, order 0.68", "Si–N 1.80 Å, order 0.89"], "charge_on_the_first_reactants_atoms_e": 0.15, "structure_Å": "C 0.00 0.00 0.00; H -0.25 -0.87 0.63; H -0.89 0.64 -0.06; H 0.79 0.56 0.52; Si 0.64 -0.57 -1.66; C 1.17 0.82 -2.78; H 1.83 0.43 -3.57; H 1.74 1.56 -2.20; H 0.34 1.34 -3.27; C 2.09 -1.69 -1.36; H 2.56 -2.01 -2.30; H 2.86 -1.16 -0.77; H 1.80 -2.59 -0.80; N -0.68 -1.51 -2.43; H -0.89 -2.24 -1.75; Si -2.41 -0.59 -3.02; C -2.26 1.24 -2.63; H -1.53 1.50 -1.86; H -3.25 1.57 -2.28; H -2.02 1.81 -3.54; C -3.89 -0.75 -4.20; H -3.79 -0.14 -5.12; H -4.03 -1.80 -4.52; H -4.81 -0.44 -3.69; C -3.22 -1.42 -1.51; H -4.24 -1.04 -1.37; H -2.66 -1.26 -0.58; H -3.31 -2.51 -1.66; O -1.25 -0.75 -4.50; H -1.74 -0.82 -5.33; Si -0.31 -2.34 -4.00; O 0.95 -1.92 -4.97; Si 1.10 -0.99 -6.32; H -0.13 -1.06 -7.15; H 1.37 0.43 -5.97; H 2.25 -1.53 -7.10; O 0.46 -3.66 -3.26; Si 1.68 -4.58 -3.85; H 1.50 -4.87 -5.30; H 1.68 -5.86 -3.10; H 3.00 -3.92 -3.67; O -1.58 -3.19 -4.64; Si -2.05 -4.72 -4.27; H -3.32 -4.97 -4.99; H -2.30 -4.85 -2.81; H -1.05 -5.73 -4.69"}], "lowest_complexes_found": [{"what": "the products' complex", "enthalpy_over_the_free_reactants_at_298_K_kJ_mol": {"ωB97M-V": -46.0, "PW6B95-D3(BJ)": -48.0, "PBE0-D3(BJ)": -49.1, "r²SCAN-D4": -45.1, "range": "4.0 kJ/mol, 9% of their mean size", "signs": "agree"}, "entropy_at_298_K_J_mol_K": -218.3, "parting": ["Si–N 4.16 Å, order 0.00", "Si–O 3.09 Å, order 0.07"], "forming": ["Si–O 1.66 Å, order 1.10", "Si–N 1.72 Å, order 1.12"], "charge_on_the_first_reactants_atoms_e": 0.14}, {"what": "the reactants' complex", "enthalpy_over_the_free_reactants_at_298_K_kJ_mol": {"ωB97M-V": -42.6, "PW6B95-D3(BJ)": -43.7, "PBE0-D3(BJ)": -49.2, "r²SCAN-D4": -44.8, "range": "6.6 kJ/mol, 15% of their mean size", "signs": "agree"}, "entropy_at_298_K_J_mol_K": -214.3, "parting": ["Si–N 1.75 Å, order 0.97", "Si–O 1.62 Å, order 1.31"], "forming": ["Si–O 3.57 Å, order 0.00", "Si–N 3.77 Å, order 0.00"], "charge_on_the_first_reactants_atoms_e": 0.11}]}], "rates": {"°C": [100, 200, 300, 400], "log10_rate_constant_cm3_per_molecule_and_s": {"ωB97M-V": [-32.7, -30.0, -28.1, -26.8], "PW6B95-D3(BJ)": [-31.9, -29.3, -27.5, -26.3], "PBE0-D3(BJ)": [-32.5, -29.8, -28.0, -26.6], "r²SCAN-D4": [-33.6, -30.6, -28.6, -27.2], "range": [1.7, 1.3, 1.1, 0.9]}, "ωB97M-V_log10_chance_per_collision": [-23.1, -20.4, -18.6, -17.3], "ωB97M-V_limited_at_300_°C_by": "a saddle", "ωB97M-V_tunnelling_factor_at_the_highest_saddle": [1.0, 1.0, 1.0, 1.0]}, "run_times": ["search over shapes, conformers and spins, with the learned potential OrbMol-v2, 2 runs (28 to 31 atoms): 100 to 125 s each on 16 vCPUs (AMD EPYC, Intel Xeon).", "ωB97X-D3(BJ) relaxations and vibrations, and single points in four functionals, in PySCF, 2 runs (15 to 28 atoms): 237 to 2,268 s each on 8 vCPUs (AMD EPYC, Intel Xeon).", "search over shapes, conformers and spins, with the learned potential OrbMol-v2, 2 runs (15 to 18 atoms): 31 to 70 s each on 4 vCPUs (AMD EPYC).", "ωB97X-D3(BJ) relaxations and vibrations, and single points in four functionals, in PySCF (18 atoms): 841 s on 16 vCPUs (AMD EPYC).", "ωB97X-D3(BJ) relaxations and vibrations, and single points in four functionals, in PySCF (31 atoms): 2,613 s on 32 vCPUs (AMD EPYC).", "search for a reaction's path, with the learned potential OrbMol-v2 (46 atoms): 5,185 s on 16 vCPUs (AMD EPYC).", "ωB97X-D3(BJ) saddle search and vibrations, and single points in four functionals, in PySCF (46 atoms): 21,331 s on 32 vCPUs (AMD EPYC).", "ωB97X-D3(BJ) relaxation of a complex, its vibrations, and single points in four functionals, in PySCF, 2 runs (46 atoms): 13,012 to 14,374 s each on 32 vCPUs (AMD EPYC, Intel Xeon).", "search for a reaction's path, with the learned potential OrbMol-v2 (46 atoms): 2,692 s on 32 vCPUs (AMD EPYC)."]}